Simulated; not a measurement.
{"series": "The ideal strength of B2 crystals in compression along [1 1 0]", "what_changes": "the crystal", "about": "These values are gathered from the members' own records, and the series may have further members that aren't given here. A pair of members is compared in the methods that have both. The methods disagree on it if two put it in opposite orders, each by more than any stated margin, and it's otherwise too close to tell if one is within that margin. Signs are counted likewise. A percentage is null where the mean size is within the margin. Agreement between methods doesn't show that they're right.", "quantities": [{"quantity": "the peak stress, in GPa", "methods_and_checks": ["The ideal strength is the first peak of the true stress against the engineering strain, along a path that keeps the cell's periodicity and the symmetry that the load leaves. It is an upper bound for a crystal with no defects, and real ones usually fail far below it. Each functional followed its own path in VASP 6.6.1 (a patched build). Values of this sort haven't been checked against measurements."], "members": [{"member": "B2 CoAl", "note": "At the highest stress, r²SCAN has a state with moments of up to 0.33 μB that is 8.1 meV an atom lower. On the same structure its stress is about 36.1 GPa, against 33.3 without spin. That order isn't included.", "r2SCAN": 33.3, "PBEsol": 27.9, "RPBE": 25.0}, {"member": "B2 NiAl", "r2SCAN": 17.0, "PBEsol": 16.4, "RPBE": 14.3}, {"member": "B2 RuAl", "note": "In r²SCAN the path becomes unstable at about 10.1% strain and 32.8 GPa, which is 87% of its highest stress, by a soft phonon at q = (0, 0.5, 0.5). Beyond that the crystal would leave this path. It may fail there, or turn into a less symmetric form that carries more, which wasn't followed. At the highest stress, r²SCAN has a state with moments of up to 0.3 μB that is 1.3 meV an atom lower. On the same structure its stress is about 35.0 GPa, against 37.5 without spin.", "r2SCAN": 37.5, "PBEsol": 36.4, "RPBE": 32.8}, {"member": "B2 RuSi", "note": "In r²SCAN the path becomes unstable at about 8.1% strain and 30.5 GPa, which is 72% of its highest stress, by a soft phonon at Γ. Beyond that the crystal would leave this path. It may fail there, or turn into a less symmetric form that carries more, which wasn't followed. At the highest stress, r²SCAN has a state with moments of up to 0.11 μB that is 1.0 meV an atom lower. On the same structure its stress is about 41.6 GPa, against 42.5 without spin.", "r2SCAN": 42.5, "PBEsol": 41.3, "RPBE": 37.2}], "agreement": {"margin": 0.2, "all methods": {"on_each_member's_sign": {"agree": 4, "disagree": 0}, "on_each_pair's_order": {"agree": 6, "disagree": 0}}, "PBEsol against r2SCAN": {"on_each_member's_sign": {"agree": 4, "disagree": 0}, "on_each_pair's_order": {"agree": 6, "disagree": 0}, "mean_difference": -2.08, "mean_absolute_difference_as_percent_of_the_mean_size": 6.4, "mean_absolute_difference_in_changes_between_members_as_percent_of_their_mean_size": 18.0}, "RPBE against r2SCAN": {"on_each_member's_sign": {"agree": 4, "disagree": 0}, "on_each_pair's_order": {"agree": 6, "disagree": 0}, "mean_difference": -5.25, "mean_absolute_difference_as_percent_of_the_mean_size": 16.1, "mean_absolute_difference_in_changes_between_members_as_percent_of_their_mean_size": 21.6}}}, {"quantity": "the strain at the peak, in per cent", "methods_and_checks": ["The ideal strength is the first peak of the true stress against the engineering strain, along a path that keeps the cell's periodicity and the symmetry that the load leaves. It is an upper bound for a crystal with no defects, and real ones usually fail far below it. Each functional followed its own path in VASP 6.6.1 (a patched build). Values of this sort haven't been checked against measurements."], "members": [{"member": "B2 CoAl", "note": "At the highest stress, r²SCAN has a state with moments of up to 0.33 μB that is 8.1 meV an atom lower. On the same structure its stress is about 36.1 GPa, against 33.3 without spin. That order isn't included.", "r2SCAN": 12.0, "PBEsol": 12.0, "RPBE": 12.0}, {"member": "B2 NiAl", "r2SCAN": 12.0, "PBEsol": 12.8, "RPBE": 13.0}, {"member": "B2 RuAl", "note": "In r²SCAN the path becomes unstable at about 10.1% strain and 32.8 GPa, which is 87% of its highest stress, by a soft phonon at q = (0, 0.5, 0.5). Beyond that the crystal would leave this path. It may fail there, or turn into a less symmetric form that carries more, which wasn't followed. At the highest stress, r²SCAN has a state with moments of up to 0.3 μB that is 1.3 meV an atom lower. On the same structure its stress is about 35.0 GPa, against 37.5 without spin.", "r2SCAN": 14.0, "PBEsol": 14.0, "RPBE": 14.0}, {"member": "B2 RuSi", "note": "In r²SCAN the path becomes unstable at about 8.1% strain and 30.5 GPa, which is 72% of its highest stress, by a soft phonon at Γ. Beyond that the crystal would leave this path. It may fail there, or turn into a less symmetric form that carries more, which wasn't followed. At the highest stress, r²SCAN has a state with moments of up to 0.11 μB that is 1.0 meV an atom lower. On the same structure its stress is about 41.6 GPa, against 42.5 without spin.", "r2SCAN": 12.9, "PBEsol": 12.9, "RPBE": 13.1}], "agreement": {"margin": 2.0, "all methods": {"on_each_member's_sign": {"agree": 4, "disagree": 0}, "on_each_pair's_order": {"agree": 0, "disagree": 0, "too_close_to_tell": 6}}, "PBEsol against r2SCAN": {"on_each_member's_sign": {"agree": 4, "disagree": 0}, "on_each_pair's_order": {"agree": 0, "disagree": 0, "too_close_to_tell": 6}, "mean_difference": 0.2, "mean_absolute_difference_as_percent_of_the_mean_size": 1.6, "mean_absolute_difference_in_changes_between_members_as_percent_of_their_mean_size": null}, "RPBE against r2SCAN": {"on_each_member's_sign": {"agree": 4, "disagree": 0}, "on_each_pair's_order": {"agree": 0, "disagree": 0, "too_close_to_tell": 6}, "mean_difference": 0.3, "mean_absolute_difference_as_percent_of_the_mean_size": 2.4, "mean_absolute_difference_in_changes_between_members_as_percent_of_their_mean_size": null}}}]}